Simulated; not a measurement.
{"material": "Cmcm FeAl₆(001) on Pmc2₁ InGaN₂(010) [wurtzite (10-10)]", "family": "metals on semiconductors and insulators", "design": {"substrate": "InGaN2", "film": "FeAl6", "fit": 1}, "method": "One abrupt interface between two stoichiometric slabs in vacuum, at 0 K, with the film strained to the substrate. Indices are on the axes of each space group's standard setting. Each crystal was relaxed beforehand in r²SCAN+rVV10 in VASP. The learned potential PET-MAD ranked its faces and endings, and with D3 chose the arrangement, and but for magnetic metals and some other magnets set the film's thinning and inner displacements and each slab's far face, which DFT holds as they are. r²SCAN+rVV10 in our DFT code (PAW, 480 eV, dipole correction) relaxed up to 6 Å on each side of the interface, and the same atoms of each slab alone, for up to three pairs of endings. The values are those of the pair with the highest work of separation less the cost of its two cuts, which is the potential's less what the bare slabs gain in DFT. Band edges are those of the unstrained bulk crystals in HSE06, plus any spin–orbit shift from r²SCAN in VASP, lined up by the atoms' potentials in each slab's middle, and followed to the interface along any field there.", "check_against_measurements": {"summary": "The barriers were compared with published measurements on 249 pairs, whatever face was measured and with a pair's two barriers related by its measured gap, and were 0.45 eV off for electrons and 0.53 for holes (root mean square), with the largest misses on wide gaps. Their differences between two substrates under one metal beat predicting none, though for electrons only narrowly without the gaps of over 5 eV, but those between two metals on one substrate didn't: they were 0.44 eV off against 0.38, though 70% of those measured at 0.2 eV or more had the right sign. The works were compared with those of 62 pairs, mostly from liquid drops on ceramics or glass and then raised by 28% (the median by which the solid metals' calculated surface energies exceed their liquids' measured surface tensions), and were 0.76 J/m² too high on average, most of all on nitrides, SiC and diamond, and their differences were worse than predicting none (1.04 against 0.54 J/m²). The dipole is unchecked. Where two metals' barriers were calculated to differ by 0.65 eV or more, the measured difference was typically a third of that, so a ranking of metals is the calculation's, and may not hold in real contacts. The 25 electron barriers that were calculated at 0.6 eV or less, with 1.5 eV or more for holes, were 0.5 eV too low on average. About a fifth of the library was added after this comparison: most of its magnets, ordered alloys and semimetals, every crystal of over 24 atoms, and those with Pr, Nd or a noble gas. Eleven electron barriers with those metals, seven of them Cr's, were then 0.77 eV off, or 0.43 without Cr on BN, which was 2.2 eV too low. Three more were stopped unfinished.", "properties": {"electron barrier": {"bar": "missed, with an error in a change of substrate of 0.63 eV, against a bar of 0.40 and 1.31 for predicting no change", "least_change_taken_as_resolved": "0.65 eV"}, "hole barrier": {"bar": "missed, with an error in a change of substrate of 0.80 eV, against a bar of 0.40 and 1.71 for predicting no change", "least_change_taken_as_resolved": "0.8 eV"}}, "failed": {"a barrier's change between two metals on one substrate": "an error of 0.44 eV, against a bar of 0.40 and 0.38 for predicting no change", "work of separation": "an error in a change of 1.04 J/m², against a bar of 0.45 and 0.54 for predicting no change"}}, "warnings": ["Under this face, InGaN₂'s ordered cell has planes with unlike shares of In and Ga, where a random alloy's are alike. So its bare levels and the values belong to this ordering and ending, and needn't be the alloy's.", "InGaN₂ is a small ordered cell, which stands for a crystal whose mixed atoms are usually disordered. Its gap and band edges may differ from a random one's by a few tenths of an eV.", "Nothing tests how far the two crystals would react in time, or whether this interface could be grown. Other faces, endings or oxygen contents can give very different values."], "caution": "Some of these results are doubtful; see the notes after them.", "substrate": {"formula": "InGaN2", "space_group": "Pmc2_1", "lattice_lengths_A": [3.341, 5.848, 5.45], "face": "(010)", "cells_in_the_ending": 1, "outer_planes_before_relaxing": "InN, GaN at 1.0 Å, GaN at 2.8 Å", "on_the_relaxed_bare_face": "each element's outermost atom lies at a depth of 0.0 Å for N, 0.2 Å for In and 0.8 Å for Ga", "hse06_gap_eV": 1.59, "r2scan_rvv10_gap_without_spin_orbit_coupling_eV": 0.82, "spin_orbit_coupling_included": true, "bare_ionisation_energy_eV": 5.82, "bare_electron_affinity_eV": 4.23}, "film": {"formula": "FeAl6", "space_group": "Cmcm", "lattice_lengths_A": [7.368, 6.39, 8.665], "face": "(001)", "cells_in_the_ending": 1, "outer_planes_before_relaxing": "Al, FeAl₂ at 1.3 Å, Al at 2.6 Å", "on_the_relaxed_bare_face": "each element's outermost atom lies at a depth of 0.0 Å for Al and 2.0 Å for Fe", "note": "The lattice lengths are the unstrained crystal's, and the bare levels the strained film's.", "bare_work_function_eV": 4.3}, "fit": "3 cells of FeAl₆(001) on 4 of InGaN₂(010), with [010] along [100], in 72.8 Å² and 191 atoms; the film is strained by +4.6% and −1.4% in the plane and −1.7% along its normal", "values": {"electron_barrier_eV": 0.15, "hole_barrier_eV": 1.45, "work_of_separation_J_per_m2": 2.47, "shortest_distance_across_A": 1.79, "interface_dipole_eV": -0.07}, "standard_errors": {"electron_barrier_eV": 0.2, "hole_barrier_eV": 0.2, "interface_dipole_eV": 0.2}, "definitions": {"electron_barrier_eV": "The substrate's conduction edge less the Fermi level.", "hole_barrier_eV": "The Fermi level less the substrate's valence edge.", "work_of_separation_J_per_m2": "The energy to part the interface into two relaxed slabs, with the film still strained.", "shortest_distance_across_A": "The shortest distance between an atom of the substrate and one of the film.", "interface_dipole_eV": "How far joining raises the film's levels against the substrate's, from where a common vacuum level puts them.", "standard_errors": "Rough allowances for tied endings, a field in a slab, charge in r²SCAN's bands or a semimetal's gap on the k-mesh. They aren't statistical, and leave out the method's own error."}, "search": ["the learned potential PET-MAD, with D3's dispersion, relaxed 96 placings of 6 pairs of endings, and has a work of separation of 2.52 J/m² for this one", "InGaN₂ ends, before relaxing and in one cell of its face, in InN, GaN at 1.0 Å, GaN at 2.8 Å", "FeAl₆ ends, before relaxing and in one cell of its face, in Al, FeAl₂ at 1.3 Å, Al at 2.6 Å", "InGaN₂'s indices are on its ordered cell's axes, and its (010) is the (10-10) face of its parent wurtzite"], "other_endings": ["in the same DFT with FeAl₆ ending in Al₂, Al at 0.9 Å, FeAl₂ at 2.2 Å, which ranks 0.10 J/m² behind: electron barrier −0.05 eV, hole barrier 1.65 eV, dipole +0.44 eV and work of separation 2.35 J/m², with a bare work function of 4.62 eV for FeAl₆ and Al–N nearest across (its joined cell's furthest atom, of Al, moved 3.35 Å; less sure, for charge in r²SCAN's own bands, a negative barrier and a rearranged joined cell)", "in the same DFT with FeAl₆ ending in Al, Al₂ at 0.9 Å, Al at 1.7 Å, which ranks 0.15 J/m² behind: electron barrier −0.02 eV, hole barrier 1.62 eV, dipole −0.15 eV and work of separation 2.37 J/m², with a bare work function of 4.05 eV for FeAl₆ and Al–N nearest across (its joined cell's furthest atom, of Al, moved 1.49 Å; less sure, for charge in r²SCAN's own bands, a negative barrier and a rearranged joined cell)"], "bonding": "shortest distance across 1.79 Å (Al–N, the film's atom first); contacts within 1.17 times their covalent radii and 0.7 Å of both atoms' shortest: Al–N 4.1 per nm² at 1.79–1.82 Å, Fe–In 2.7 per nm² at 2.82 Å, Al–In 2.7 per nm² at 3.06–3.07 Å", "structure": {"cell_A": [[-6.682, 0.0, 0.0], [-3.341, -10.899, 0.0], [0.0, 0.0, 48.0]], "symbols": "In N Ga N N Ga N In In N Ga N N Ga N In In N Ga N N Ga N In In N Ga N N Ga N In In N Ga N N Ga N In In N Ga N N Ga N In In N Ga N N Ga N In In N Ga N N Ga N In In N Ga N N Ga N In In N Ga N N Ga N In In N Ga N N Ga N In In N Ga N N Ga N In In N Ga N N Ga N In In N Ga N N Ga N In In N Ga N N Ga N In In N Ga N N Ga N In Al Al Al Fe Al Al Al Al Al Al Fe Al Al Al Al Al Al Fe Al Al Al Al Al Al Fe Al Al Al Al Al Al Fe Al Al Al Al Al Al Fe Al Al Al Al Al Al Fe Al Al Al Al Al Al Fe Al Al Al Al Al Al Fe Al Al Al", "substrate_atoms": 128, "positions_from_the_learned_potential_A": [[-6.68, -0.2, 6.88], [-6.68, -2.23, 6.65], [-5.01, -2.74, 7.49], [-5.01, -4.67, 7.69], [-5.01, -1.95, 9.35], [-5.01, -0.02, 9.52], [-6.68, -4.88, 10.37], [-6.68, -2.71, 10.41], [-6.68, -0.0, 12.45], [-6.68, -2.17, 12.52], [-5.01, -2.73, 13.43], [-5.01, -4.68, 13.52], [-5.01, -1.95, 15.2], [-5.01, -0.01, 15.3], [-6.68, -4.9, 16.21], [-6.68, -2.73, 16.28], [-6.68, -0.0, 18.3], [-6.68, -2.17, 18.37], [-5.01, -2.73, 19.27], [-5.01, -4.68, 19.37], [-5.01, -1.95, 21.05], [-5.01, -0.01, 21.15], [-6.68, -4.9, 22.06], [-6.68, -2.73, 22.12], [-6.67, -0.0, 24.14], [-6.69, -2.17, 24.23], [-5.01, -2.72, 25.14], [-4.99, -4.66, 25.13], [-4.99, -1.93, 26.95], [-8.36, -10.88, 27.08], [-6.64, -4.75, 27.67], [-6.72, -2.52, 28.04], [-3.34, -0.2, 6.88], [-3.34, -2.23, 6.65], [-1.67, -2.74, 7.49], [-1.67, -4.67, 7.69], [-1.67, -1.95, 9.35], [-1.67, -0.02, 9.52], [-3.34, -4.88, 10.37], [-3.34, -2.71, 10.41], [-3.34, -0.0, 12.45], [-3.34, -2.17, 12.52], [-1.67, -2.73, 13.43], [-1.67, -4.68, 13.52], [-1.67, -1.95, 15.2], [-1.67, -0.01, 15.3], [-3.34, -4.9, 16.21], [-3.34, -2.73, 16.28], [-3.34, -0.0, 18.3], [-3.34, -2.17, 18.37], [-1.67, -2.73, 19.27], [-1.67, -4.68, 19.37], [-1.67, -1.95, 21.05], [-1.67, -0.01, 21.15], [-3.34, -4.9, 22.06], [-3.34, -2.73, 22.12], [-6.7, -10.9, 24.16], [-3.35, -2.16, 24.22], [-1.69, -2.72, 25.12], [-1.65, -4.66, 25.11], [-1.76, -1.94, 26.92], [-4.99, -10.88, 26.96], [-3.28, -4.93, 27.7], [-3.39, -2.75, 28.17], [-6.68, -5.65, 6.88], [-6.68, -7.68, 6.65], [-5.01, -8.19, 7.49], [-5.01, -10.12, 7.69], [-5.01, -7.4, 9.35], [-5.01, -5.47, 9.52], [-6.68, -10.33, 10.37], [-6.68, -8.16, 10.41], [-6.68, -5.45, 12.45], [-6.68, -7.62, 12.52], [-5.01, -8.18, 13.43], [-5.01, -10.13, 13.52], [-5.01, -7.4, 15.2], [-5.01, -5.46, 15.3], [-6.68, -10.35, 16.21], [-6.68, -8.18, 16.28], [-6.68, -5.45, 18.3], [-6.68, -7.62, 18.37], [-5.01, -8.18, 19.27], [-5.01, -10.13, 19.37], [-5.01, -7.4, 21.05], [-5.01, -5.46, 21.15], [-6.68, -10.35, 22.06], [-6.68, -8.18, 22.12], [-6.66, -5.47, 24.1], [-6.69, -7.64, 24.22], [-5.03, -8.19, 25.13], [-5.0, -10.13, 25.2], [-5.06, -7.4, 26.92], [-4.97, -5.46, 26.86], [-6.65, -10.26, 27.86], [-6.74, -8.0, 28.19], [-3.34, -5.65, 6.88], [-3.34, -7.68, 6.65], [-8.35, -8.19, 7.49], [-8.35, -10.12, 7.69], [-8.35, -7.4, 9.35], [-8.35, -5.47, 9.52], [-3.34, -10.33, 10.37], [-3.34, -8.16, 10.41], [-3.34, -5.45, 12.45], [-3.34, -7.62, 12.52], [-8.35, -8.18, 13.43], [-8.35, -10.13, 13.52], [-8.35, -7.4, 15.2], [-8.35, -5.46, 15.3], [-3.34, -10.35, 16.21], [-3.34, -8.18, 16.28], [-3.34, -5.45, 18.3], [-3.34, -7.62, 18.37], [-8.35, -8.18, 19.27], [-8.35, -10.13, 19.37], [-8.35, -7.4, 21.05], [-8.35, -5.46, 21.15], [-3.34, -10.35, 22.06], [-3.34, -8.18, 22.12], [-3.33, -5.48, 24.1], [-3.35, -7.64, 24.23], [-8.35, -8.2, 25.13], [-8.37, -10.14, 25.27], [-8.36, -7.41, 26.9], [-8.3, -5.46, 26.83], [-3.38, -10.39, 28.06], [-3.38, -8.22, 28.02], [-3.44, -9.49, 41.34], [-3.5, -4.78, 41.35], [-2.55, -7.12, 40.73], [-7.17, -7.12, 39.18], [-4.95, -5.79, 39.19], [-4.94, -8.44, 39.21], [-2.56, -7.11, 37.96], [-3.57, -4.76, 37.08], [-3.55, -9.47, 37.09], [-4.56, -7.12, 36.3], [-6.61, -7.11, 34.97], [-8.84, -8.42, 34.96], [-2.14, -5.79, 34.97], [-4.52, -7.14, 33.65], [-3.49, -9.47, 32.77], [-3.62, -4.72, 32.97], [-2.58, -7.12, 31.82], [-7.13, -7.06, 30.74], [-4.95, -5.93, 31.16], [-4.97, -8.47, 30.71], [-3.12, -5.56, 29.4], [-6.78, -5.86, 41.34], [-6.84, -1.14, 41.35], [-5.89, -3.48, 40.73], [-3.83, -3.48, 39.18], [-1.6, -2.15, 39.19], [-1.6, -4.81, 39.21], [-5.9, -3.47, 37.96], [-6.91, -1.12, 37.08], [-6.89, -5.84, 37.09], [-1.22, -3.49, 36.3], [-3.26, -3.48, 34.97], [-5.5, -4.79, 34.96], [-5.48, -2.16, 34.97], [-1.14, -3.45, 33.67], [-6.93, -5.86, 32.95], [-6.83, -1.13, 32.74], [-5.97, -3.46, 31.69], [-3.79, -3.56, 30.79], [-1.68, -2.07, 30.6], [-1.65, -4.6, 31.22], [-6.6, -5.17, 29.41], [-3.44, -2.22, 41.34], [-6.84, -8.41, 41.35], [-5.89, -10.75, 40.73], [-3.83, -10.75, 39.18], [-8.29, -9.42, 39.19], [-4.94, -1.18, 39.21], [-5.9, -10.74, 37.96], [-6.91, -8.39, 37.08], [-3.55, -2.21, 37.09], [-7.9, -10.76, 36.3], [-9.95, -10.74, 34.97], [-2.16, -1.15, 34.96], [-5.48, -9.43, 34.97], [-7.91, -10.75, 33.61], [-3.53, -2.2, 32.81], [-6.89, -8.4, 32.82], [-5.76, -10.74, 32.12], [-3.86, -10.73, 30.51], [-8.32, -9.39, 30.73], [-4.93, -1.22, 30.68], [-6.11, -10.68, 29.54]], "relaxed_positions_A": [[-6.68, -0.2, 6.88], [-6.68, -2.23, 6.65], [-5.01, -2.74, 7.49], [-5.01, -4.67, 7.69], [-5.01, -1.95, 9.35], [-5.01, -0.02, 9.52], [-6.68, -4.88, 10.37], [-6.68, -2.71, 10.41], [-6.68, -0.0, 12.45], [-6.68, -2.17, 12.52], [-5.01, -2.73, 13.43], [-5.01, -4.68, 13.52], [-5.01, -1.95, 15.2], [-5.01, -0.01, 15.3], [-6.68, -4.9, 16.21], [-6.68, -2.73, 16.28], [-6.68, -0.0, 18.3], [-6.68, -2.17, 18.37], [-5.01, -2.73, 19.27], [-5.01, -4.68, 19.37], [-5.01, -1.95, 21.05], [-5.01, -0.01, 21.15], [-6.68, -4.9, 22.06], [-6.68, -2.73, 22.12], [-6.66, 0.0, 24.14], [-6.68, -2.16, 24.23], [-5.0, -2.71, 25.15], [-4.99, -4.66, 25.14], [-4.97, -1.93, 26.95], [-8.35, -10.87, 27.06], [-6.65, -4.74, 27.72], [-6.69, -2.52, 28.04], [-3.34, -0.2, 6.88], [-3.34, -2.23, 6.65], [-1.67, -2.74, 7.49], [-1.67, -4.67, 7.69], [-1.67, -1.95, 9.35], [-1.67, -0.02, 9.52], [-3.34, -4.88, 10.37], [-3.34, -2.71, 10.41], [-3.34, -0.0, 12.45], [-3.34, -2.17, 12.52], [-1.67, -2.73, 13.43], [-1.67, -4.68, 13.52], [-1.67, -1.95, 15.2], [-1.67, -0.01, 15.3], [-3.34, -4.9, 16.21], [-3.34, -2.73, 16.28], [-3.34, -0.0, 18.3], [-3.34, -2.17, 18.37], [-1.67, -2.73, 19.27], [-1.67, -4.68, 19.37], [-1.67, -1.95, 21.05], [-1.67, -0.01, 21.15], [-3.34, -4.9, 22.06], [-3.34, -2.73, 22.12], [-6.69, -10.9, 24.15], [-3.34, -2.16, 24.22], [-1.68, -2.72, 25.14], [-1.65, -4.66, 25.12], [-1.73, -1.94, 26.93], [-4.96, -10.88, 26.95], [-3.29, -4.91, 27.71], [-3.37, -2.74, 28.16], [-6.68, -5.65, 6.88], [-6.68, -7.68, 6.65], [-5.01, -8.19, 7.49], [-5.01, -10.12, 7.69], [-5.01, -7.4, 9.35], [-5.01, -5.47, 9.52], [-6.68, -10.33, 10.37], [-6.68, -8.16, 10.41], [-6.68, -5.45, 12.45], [-6.68, -7.62, 12.52], [-5.01, -8.18, 13.43], [-5.01, -10.13, 13.52], [-5.01, -7.4, 15.2], [-5.01, -5.46, 15.3], [-6.68, -10.35, 16.21], [-6.68, -8.18, 16.28], [-6.68, -5.45, 18.3], [-6.68, -7.62, 18.37], [-5.01, -8.18, 19.27], [-5.01, -10.13, 19.37], [-5.01, -7.4, 21.05], [-5.01, -5.46, 21.15], [-6.68, -10.35, 22.06], [-6.68, -8.18, 22.12], [-6.66, -5.46, 24.11], [-6.69, -7.63, 24.21], [-5.03, -8.19, 25.14], [-5.0, -10.12, 25.19], [-5.07, -7.39, 26.9], [-4.98, -5.46, 26.86], [-6.63, -10.28, 27.87], [-6.74, -8.03, 28.17], [-3.34, -5.65, 6.88], [-3.34, -7.68, 6.65], [-8.35, -8.19, 7.49], [-8.35, -10.12, 7.69], [-8.35, -7.4, 9.35], [-8.35, -5.47, 9.52], [-3.34, -10.33, 10.37], [-3.34, -8.16, 10.41], [-3.34, -5.45, 12.45], [-3.34, -7.62, 12.52], [-8.35, -8.18, 13.43], [-8.35, -10.13, 13.52], [-8.35, -7.4, 15.2], [-8.35, -5.46, 15.3], [-3.34, -10.35, 16.21], [-3.34, -8.18, 16.28], [-3.34, -5.45, 18.3], [-3.34, -7.62, 18.37], [-8.35, -8.18, 19.27], [-8.35, -10.13, 19.37], [-8.35, -7.4, 21.05], [-8.35, -5.46, 21.15], [-3.34, -10.35, 22.06], [-3.34, -8.18, 22.12], [-3.33, -5.47, 24.11], [-3.35, -7.63, 24.22], [-8.35, -8.19, 25.14], [-8.35, -10.13, 25.26], [-8.37, -7.4, 26.9], [-8.32, -5.45, 26.85], [-3.35, -10.36, 27.97], [-3.39, -8.19, 28.05], [-3.47, -9.51, 41.44], [-3.52, -4.79, 41.45], [-2.57, -7.13, 40.83], [-7.19, -7.13, 39.28], [-4.97, -5.8, 39.29], [-4.97, -8.46, 39.31], [-2.58, -7.12, 38.06], [-3.59, -4.77, 37.18], [-3.58, -9.49, 37.19], [-4.58, -7.14, 36.41], [-6.63, -7.13, 35.07], [-8.86, -8.44, 35.07], [-2.16, -5.81, 35.07], [-4.51, -7.14, 33.75], [-3.54, -9.48, 32.88], [-3.6, -4.73, 33.04], [-2.58, -7.13, 31.92], [-7.11, -7.12, 30.81], [-4.95, -5.93, 31.24], [-4.9, -8.45, 30.7], [-3.21, -5.62, 29.39], [-6.81, -5.87, 41.44], [-6.87, -1.16, 41.45], [-5.92, -3.5, 40.83], [-3.85, -3.5, 39.28], [-1.63, -2.17, 39.29], [-1.62, -4.83, 39.31], [-5.92, -3.49, 38.06], [-6.93, -1.14, 37.18], [-6.92, -5.86, 37.19], [-1.24, -3.51, 36.41], [-3.29, -3.49, 35.07], [-5.52, -4.8, 35.07], [-5.5, -2.18, 35.07], [-1.15, -3.46, 33.74], [-6.94, -5.88, 33.01], [-6.85, -1.15, 32.83], [-6.01, -3.48, 31.69], [-3.79, -3.55, 30.84], [-1.72, -2.09, 30.67], [-1.67, -4.67, 31.22], [-6.6, -5.28, 29.42], [-3.47, -2.24, 41.44], [-6.87, -8.43, 41.45], [-5.92, -10.77, 40.83], [-3.85, -10.77, 39.28], [-8.31, -9.44, 39.29], [-4.97, -1.19, 39.31], [-5.92, -10.76, 38.06], [-6.93, -8.41, 37.18], [-3.58, -2.22, 37.19], [-7.92, -10.77, 36.41], [-9.97, -10.76, 35.07], [-2.18, -1.17, 35.07], [-5.5, -9.44, 35.07], [-7.93, -10.75, 33.71], [-3.57, -2.2, 32.88], [-6.87, -8.42, 32.9], [-5.8, -10.76, 32.17], [-3.88, -10.77, 30.62], [-8.35, -9.4, 30.8], [-4.94, -1.22, 30.72], [-6.12, -10.67, 29.57]], "largest_force_eV_per_A": 0.054}, "notes_on_the_results": {"known_limit": "No atom of FeAl₆ moved so far in the joined cell, so that slab may have rearranged differently there, or not at all. Against measurements of liquid metals on crystals with a gap, this method's works of separation did worse than predicting no change. They are those of ideal, clean faces, and can be many times the measured ones, above all on diamond, SiC and nitrides.", "warnings": ["The Fermi level has reached r²SCAN's own conduction band, whose carriers hold it back, so the barriers are less sure. The edges are read just behind the relaxed atoms.", "The joined cell has rearranged, moving an atom of Al in FeAl₆ by 1.9 Å, and another search could end elsewhere.", "Alone, the slab of FeAl₆ has rearranged, moving an atom of Al by 2.7 Å, much as in the joined cell. Its bare levels are that slab's, and the work is measured against it."]}, "run_times": ["structure search with the learned potential PET-MAD and D3 (191 atoms): 586 s on 16 vCPUs (Intel Xeon).", "r²SCAN+rVV10 potentials and edges of a bulk crystal in our DFT code (8 atoms): 4 s on 16 vCPUs (AMD EPYC).", "HSE06 band edges of a bulk crystal in our DFT code (8 atoms): 22 s on 16 vCPUs (AMD EPYC).", "r²SCAN+rVV10 relaxation of a slab in our DFT code, 7 runs (63 to 191 atoms): 74 to 742 s each on 16 vCPUs (AMD EPYC, Intel Xeon).", "r²SCAN+rVV10 single point of a slab in our DFT code, 3 runs (191 atoms): 255 to 291 s each on 60 vCPUs (Intel Xeon).", "r²SCAN+rVV10 single point of a slab in our DFT code, 4 runs (63 to 128 atoms): 64 to 212 s each on 16 vCPUs (Intel Xeon)."]}